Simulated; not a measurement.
{"formula": "La4SiTe3", "space_group": "P2/c", "property": "orbital make-up of the electronic states", "method": {"name": "r²SCAN+rVV10, with Löwdin's projections of the states", "program": "our DFT code", "known_error": "In our tests on 61 crystals, our DFT code and VASP agreed within 0.05 eV on a centre and 1 point on a share nine times in ten, but another choice of orbitals often changes a share by 10 to 60% of itself, and typically moves a centre by 0.1 eV, or by 0.3 for an early metal's d and 0.7 for a metal's p."}, "notes": ["Our DFT code projects the states on free atoms' orbitals, made orthogonal by Löwdin's method, and our own script averages over energy, so counts and shares are approximate.", "A shell's centre is the mean energy of the middle 80% of its filled states, over all its element's atoms, and its marks are the means around their 10% and 90% points. Its count includes its share of the bonds, so a formally empty shell has one too.", "Energies are from the Fermi level, and states are counted down to −12 eV, or −17 for La 5d, Si 3p, Te 5s and Te 5p. A shell may have gaps between its marks, so its centre is a mean and needn't be a level. Weight in a distant band can pull a mark far out, and the centre too.", "Densities of states are of both spins, and are converged to about 5%, except beside narrow peaks and in dips. Those at the Fermi level are averaged over about 0.1 eV, so beside a steep edge they take in its tail.", "The rest of the states lies in shells that aren't named, such as most elements' outer s, or in no orbital, as between the atoms. Most metals' empty p shells aren't projected on, so their neighbours' counts and shares take in part of that weight.", "The d shell of La is wide enough to take in part of the neighbours' states, so its weight in the filled states and at the Fermi level can be too high.", "The f shell of La is empty in the free atom, so its count is mixed in from other states, and its weight in the filled states and at the Fermi level depends much on the projection.", "These states are calculated without spin–orbit coupling, which would split Te 5p."], "values": {"filled_shells": {"La 5d": {"electrons_per_atom": 2.1, "centre_eV": null, "lower_mark_eV": null, "upper_mark_eV": -0.4}, "La 4f": {"electrons_per_atom": 0.2, "centre_eV": -2.11, "lower_mark_eV": -4.5, "upper_mark_eV": -0.2}, "Si 3p": {"electrons_per_atom": 3.0, "centre_eV": -1.53, "lower_mark_eV": -2.1, "upper_mark_eV": -1.3}, "Te 5s": {"electrons_per_atom": 1.6, "centre_eV": -11.99, "lower_mark_eV": -12.3, "upper_mark_eV": -11.8}, "Te 5p": {"electrons_per_atom": 4.4, "centre_eV": -3.72, "lower_mark_eV": -4.6, "upper_mark_eV": -2.9}}, "states_at_the_fermi_level_per_eV_per_atom": 0.43, "mean_states_per_eV_per_atom_in_ranges_from_the_fermi_level": {"−1.5 to 0 eV": 0.39, "−0.3 to 0 eV": 0.4, "0 to 0.3 eV": 0.46, "0 to 1.5 eV": 1.2}, "shares_at_the_fermi_level_percent": {"La 5d": 76, "La 4f": 11, "Te 5p": 5, "Si 3p": 3, "the rest": 5}, "states_at_the_fermi_level_per_eV_per_atom_of_its_element": {"La 5d": 0.66, "La 4f": 0.097, "Si 3p": 0.1, "Te 5s": 0.002, "Te 5p": 0.056}}, "structure": {"cell": {"a": 7.911, "b": 9.084, "c": 7.812, "beta": 109.37}, "sites": [["La", "4g", 0.2275, 0.1134, 0.0007], ["La", "4g", 0.2371, 0.3579, 0.4846], ["Si", "2e", 0, 0.1255, 0.25], ["Te", "2e", 0, 0.623, 0.25], ["Te", "2f", 0.5, 0.3782, 0.25], ["Te", "2f", 0.5, 0.8747, 0.25]], "relaxed_in": "r²SCAN+rVV10", "starting_structure": "a guess, made by putting other elements into another crystal's structure, and relaxing or resizing it with learned potentials"}, "ground_state": {"method": "r²SCAN+rVV10", "program": "our DFT code", "energy_above_hull_meV_per_atom": 1, "magnetic_order": "none"}, "notes_on_the_results": {"notes": ["Part of La 5d lies far down, among the s bands, which pull its lower mark down to −7.6 eV, and can pull its centre too, which comes out at −2.75 eV, so neither is given as a value.", "Within 1.5 eV of the Fermi level the density of states, per eV and atom and averaged over about 0.1 eV, is highest (5.79) at the upper end of that range. Within 1.5 eV of the Fermi level it is lowest (0.028) at −1.05 eV."]}, "run_times": {"this_property": ["Our DFT code, r²SCAN+rVV10 single point with density of states (16 atoms, 100 k-points, 648-point k-mesh for the density of states): 2.6 min on 16 vCPUs (AMD EPYC)."]}}